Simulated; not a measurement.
{"material": "P4/nmm TaMoN(001) on P4₃2₁2 ZnP₂(001)", "family": "metals on semiconductors and insulators", "design": {"substrate": "ZnP2", "film": "TaMoN", "fit": 1}, "method": "One abrupt interface between two stoichiometric slabs in vacuum, at 0 K, with the film strained to the substrate. Indices are on the axes of each space group's standard setting. Each crystal was relaxed beforehand in r²SCAN+rVV10 in VASP. The learned potential PET-MAD ranked its faces and endings, and with D3 chose the arrangement, and but for magnetic metals and some other magnets set the film's thinning and inner displacements and each slab's far face, which DFT holds as they are. r²SCAN+rVV10 in our DFT code (PAW, 480 eV, dipole correction) relaxed up to 6 Å on each side of the interface, and the same atoms of each slab alone, for up to three pairs of endings. The values are those of the pair with the highest work of separation less the cost of its two cuts, which is the potential's less what the bare slabs gain in DFT. Band edges are those of the unstrained bulk crystals in HSE06, plus any spin–orbit shift from r²SCAN in VASP, lined up by the atoms' potentials in each slab's middle, and followed to the interface along any field there.", "check_against_measurements": {"summary": "The barriers were compared with published measurements on 249 pairs, whatever face was measured and with a pair's two barriers related by its measured gap, and were 0.45 eV off for electrons and 0.53 for holes (root mean square), with the largest misses on wide gaps. Their differences between two substrates under one metal beat predicting none, though for electrons only narrowly without the gaps of over 5 eV, but those between two metals on one substrate didn't: they were 0.44 eV off against 0.38, though 70% of those measured at 0.2 eV or more had the right sign. The works were compared with those of 62 pairs, mostly from liquid drops on ceramics or glass and then raised by 28% (the median by which the solid metals' calculated surface energies exceed their liquids' measured surface tensions), and were 0.76 J/m² too high on average, most of all on nitrides, SiC and diamond, and their differences were worse than predicting none (1.04 against 0.54 J/m²). The dipole is unchecked. Where two metals' barriers were calculated to differ by 0.65 eV or more, the measured difference was typically a third of that, so a ranking of metals is the calculation's, and may not hold in real contacts. The 25 electron barriers that were calculated at 0.6 eV or less, with 1.5 eV or more for holes, were 0.5 eV too low on average. About a fifth of the library was added after this comparison: most of its magnets, ordered alloys and semimetals, every crystal of over 24 atoms, and those with Pr, Nd or a noble gas. Eleven electron barriers with those metals, seven of them Cr's, were then 0.77 eV off, or 0.43 without Cr on BN, which was 2.2 eV too low. Three more were stopped unfinished.", "properties": {"electron barrier": {"bar": "missed, with an error in a change of substrate of 0.63 eV, against a bar of 0.40 and 1.31 for predicting no change", "least_change_taken_as_resolved": "0.65 eV"}, "hole barrier": {"bar": "missed, with an error in a change of substrate of 0.80 eV, against a bar of 0.40 and 1.71 for predicting no change", "least_change_taken_as_resolved": "0.8 eV"}}, "failed": {"a barrier's change between two metals on one substrate": "an error of 0.44 eV, against a bar of 0.40 and 0.38 for predicting no change", "work of separation": "an error in a change of 1.04 J/m², against a bar of 0.45 and 0.54 for predicting no change"}}, "known_limit": "Against measurements of liquid metals on crystals with a gap, this method's works of separation did worse than predicting no change. They are those of ideal, clean faces, and can be many times the measured ones, above all on diamond, SiC and nitrides.", "warnings": ["Nothing tests how far the two crystals would react in time, or whether this interface could be grown. Other faces, endings or oxygen contents can give very different values."], "substrate": {"formula": "ZnP2", "space_group": "P4_32_12", "lattice_lengths_A": [5.037, 5.037, 18.366], "face": "(001)", "cells_in_the_ending": 1, "outer_planes_before_relaxing": "ZnP, P₂ at 1.4 Å, ZnP at 2.7 Å", "on_the_relaxed_bare_face": "each element's outermost atom lies at a depth of 0.0 Å for P and 0.4 Å for Zn", "hse06_gap_eV": 2.12, "r2scan_rvv10_gap_without_spin_orbit_coupling_eV": 1.59, "spin_orbit_coupling_included": true, "bare_ionisation_energy_eV": 5.4, "bare_electron_affinity_eV": 3.27}, "film": {"formula": "TaMoN", "space_group": "P4/nmm", "lattice_lengths_A": [3.072, 3.072, 7.81], "face": "(001)", "cells_in_the_ending": 1, "outer_planes_before_relaxing": "N, Ta at 0.3 Å, Mo at 2.2 Å", "on_the_relaxed_bare_face": "each element's outermost atom lies at a depth of 0.0 Å for N, 0.4 Å for Ta and 2.2 Å for Mo", "note": "The lattice lengths are the unstrained crystal's, and the bare levels the strained film's.", "bare_work_function_eV": 2.96}, "fit": "5 cells of TaMoN(001) on 2 of ZnP₂(001), with [2-10] along [110], in 50.7 Å² and 108 atoms; the film is strained by +3.7% and +3.7% in the plane and −2.1% along its normal", "values": {"electron_barrier_eV": 0.82, "hole_barrier_eV": 1.31, "work_of_separation_J_per_m2": 1.0, "shortest_distance_across_A": 2.1, "interface_dipole_eV": -1.13}, "standard_errors": {}, "definitions": {"electron_barrier_eV": "The substrate's conduction edge less the Fermi level.", "hole_barrier_eV": "The Fermi level less the substrate's valence edge.", "work_of_separation_J_per_m2": "The energy to part the interface into two relaxed slabs, with the film still strained.", "shortest_distance_across_A": "The shortest distance between an atom of the substrate and one of the film.", "interface_dipole_eV": "How far joining raises the film's levels against the substrate's, from where a common vacuum level puts them."}, "search": ["the learned potential PET-MAD, with D3's dispersion, relaxed 32 placings, and has a work of separation of 1.07 J/m² for this one", "ZnP₂ ends, before relaxing and in one cell of its face, in ZnP, P₂ at 1.4 Å, ZnP at 2.7 Å", "TaMoN ends, before relaxing and in one cell of its face, in N, Ta at 0.3 Å, Mo at 2.2 Å"], "other_endings": [], "bonding": "shortest distance across 2.10 Å (N–Zn, the film's atom first); contacts within 1.17 times their covalent radii and 0.7 Å of both atoms' shortest: N–Zn 2.0 per nm² at 2.10 Å, Ta–P 3.9 per nm² at 2.66–2.72 Å, Ta–Zn 2.0 per nm² at 2.71 Å", "structure": {"cell_A": [[5.037, 5.037, 0.0], [-5.037, 5.037, 0.0], [0.0, 0.0, 46.08]], "symbols": "Zn P P P P Zn Zn P P P P Zn Zn P P P P Zn Zn P P P P Zn Zn P P P P Zn Zn P P P P Zn Zn P P P P Zn Zn P P P P Zn N Ta Mo Mo Ta N N Ta Mo Mo Ta N N Ta Mo Mo Ta N N Ta Mo Mo Ta N N Ta Mo Mo Ta N N Ta Mo Mo Ta N N Ta Mo Mo Ta N N Ta Mo Mo Ta N N Ta Mo Mo Ta N N Ta Mo Mo Ta N", "substrate_atoms": 48, "positions_from_the_learned_potential_A": [[2.03, 4.4, 7.45], [-1.41, 6.05, 7.05], [-2.4, 7.43, 8.39], [0.03, 0.04, 8.44], [0.97, 1.59, 9.64], [-0.7, 8.3, 9.78], [-3.29, 5.72, 11.64], [3.43, 4.04, 11.79], [-0.04, 9.98, 12.99], [-2.48, 7.46, 13.02], [-0.91, 6.56, 14.21], [0.77, 3.2, 14.37], [-1.84, 5.81, 16.23], [1.52, 4.12, 16.38], [2.42, 2.56, 17.58], [4.94, 5.0, 17.61], [-1.0, 8.47, 18.79], [0.7, 1.74, 18.92], [3.19, 4.42, 20.71], [-3.35, 5.96, 20.84], [-0.01, 0.15, 21.94], [2.54, 2.57, 22.03], [1.11, 3.34, 23.41], [-0.81, 6.94, 23.54], [-3.0, 4.4, 7.45], [3.63, 6.05, 7.05], [2.63, 7.43, 8.39], [0.03, 5.07, 8.44], [0.97, 6.63, 9.64], [-0.7, 3.27, 9.78], [1.74, 5.72, 11.64], [-1.61, 4.04, 11.79], [-0.04, 4.94, 12.99], [2.56, 7.46, 13.02], [-0.91, 1.52, 14.21], [0.77, 8.24, 14.37], [3.2, 5.81, 16.23], [-3.52, 4.12, 16.38], [2.42, 7.6, 17.58], [-0.1, 5.0, 17.61], [-0.97, 3.41, 18.82], [0.66, 6.77, 18.97], [-1.68, 4.26, 20.9], [1.48, 6.05, 21.06], [0.06, 5.04, 22.38], [2.33, 7.68, 22.29], [0.74, 8.75, 23.34], [-0.74, 1.88, 23.29], [0.01, 9.1, 39.03], [-1.0, 7.09, 38.66], [0.01, 9.1, 36.88], [-1.0, 7.09, 35.44], [0.02, 9.11, 33.63], [-0.99, 7.09, 33.29], [0.01, 9.11, 31.43], [-0.99, 7.09, 31.09], [-0.0, 9.1, 29.29], [-1.01, 7.11, 27.78], [0.12, 9.1, 25.93], [-1.01, 7.04, 25.61], [-1.0, 2.05, 39.03], [3.03, 5.07, 38.66], [-1.0, 2.05, 36.88], [3.03, 5.07, 35.44], [-0.99, 2.06, 33.63], [3.04, 5.08, 33.29], [-0.99, 2.06, 31.43], [3.04, 5.08, 31.09], [-0.99, 2.04, 29.29], [3.05, 5.04, 27.84], [-1.02, 2.02, 26.04], [3.04, 5.09, 25.71], [2.02, 3.06, 39.03], [1.02, 1.04, 38.66], [2.02, 3.06, 36.88], [1.02, 1.04, 35.44], [2.03, 3.06, 33.63], [1.02, 1.05, 33.29], [2.03, 3.06, 31.43], [1.02, 1.05, 31.09], [2.04, 3.05, 29.29], [1.02, 1.05, 27.85], [1.94, 3.15, 25.93], [1.04, 1.05, 25.74], [1.01, 6.08, 39.03], [0.01, 4.07, 38.66], [1.02, 6.08, 36.88], [0.01, 4.06, 35.44], [1.02, 6.09, 33.63], [0.01, 4.07, 33.29], [1.02, 6.08, 31.43], [0.01, 4.07, 31.09], [1.01, 6.08, 29.29], [0.02, 4.07, 27.88], [1.07, 6.06, 26.08], [-0.06, 4.12, 25.79], [-2.01, 5.07, 39.03], [-3.01, 3.06, 38.66], [-2.01, 5.07, 36.88], [-3.01, 3.06, 35.44], [-2.0, 5.08, 33.63], [-3.01, 3.06, 33.29], [-2.0, 5.08, 31.43], [-3.01, 3.06, 31.09], [-2.01, 5.09, 29.29], [-3.03, 3.06, 27.88], [-2.02, 5.06, 26.08], [-2.95, 3.01, 25.78]], "relaxed_positions_A": [[2.03, 4.4, 7.45], [-1.41, 6.05, 7.05], [-2.4, 7.43, 8.39], [0.03, 0.04, 8.44], [0.97, 1.59, 9.64], [-0.7, 8.3, 9.78], [-3.29, 5.72, 11.64], [3.43, 4.04, 11.79], [-0.04, 9.98, 12.99], [-2.48, 7.46, 13.02], [-0.91, 6.56, 14.21], [0.77, 3.2, 14.37], [-1.84, 5.81, 16.23], [1.52, 4.12, 16.38], [2.42, 2.56, 17.58], [4.94, 5.0, 17.61], [-1.02, 8.48, 18.81], [0.69, 1.75, 18.92], [3.21, 4.43, 20.75], [-3.35, 6.0, 20.85], [0.01, 0.17, 21.97], [2.59, 2.57, 22.08], [1.13, 3.33, 23.45], [-0.74, 7.01, 23.58], [-3.0, 4.4, 7.45], [3.63, 6.05, 7.05], [2.63, 7.43, 8.39], [0.03, 5.07, 8.44], [0.97, 6.63, 9.64], [-0.7, 3.27, 9.78], [1.74, 5.72, 11.64], [-1.61, 4.04, 11.79], [-0.04, 4.94, 12.99], [2.56, 7.46, 13.02], [-0.91, 1.52, 14.21], [0.77, 8.24, 14.37], [3.2, 5.81, 16.23], [-3.52, 4.12, 16.38], [2.42, 7.6, 17.58], [-0.1, 5.0, 17.61], [-0.98, 3.43, 18.83], [0.66, 6.78, 18.99], [-1.68, 4.31, 20.91], [1.48, 6.06, 21.08], [0.09, 5.06, 22.43], [2.37, 7.7, 22.29], [0.86, 8.83, 23.38], [-0.74, 1.87, 23.35], [-0.01, 9.08, 39.11], [-1.02, 7.07, 38.74], [-0.01, 9.08, 36.96], [-1.02, 7.06, 35.51], [-0.0, 9.09, 33.7], [-1.01, 7.07, 33.37], [-0.0, 9.09, 31.5], [-1.01, 7.07, 31.17], [-0.01, 9.08, 29.35], [-1.02, 7.08, 27.84], [0.09, 9.1, 25.98], [-1.02, 7.02, 25.66], [-1.02, 2.03, 39.11], [3.01, 5.05, 38.74], [-1.02, 2.03, 36.96], [3.01, 5.05, 35.51], [-1.01, 2.03, 33.7], [3.02, 5.06, 33.37], [-1.01, 2.03, 31.5], [3.02, 5.06, 31.17], [-1.01, 2.03, 29.35], [3.02, 5.04, 27.91], [-1.05, 1.97, 26.04], [3.0, 5.07, 25.78], [2.0, 3.04, 39.11], [1.0, 1.02, 38.74], [2.01, 3.04, 36.96], [1.0, 1.02, 35.51], [2.01, 3.04, 33.7], [1.0, 1.03, 33.37], [2.01, 3.04, 31.5], [1.0, 1.03, 31.17], [2.03, 3.03, 29.34], [1.01, 1.03, 27.91], [1.92, 3.12, 25.98], [1.02, 1.03, 25.8], [1.0, 6.06, 39.11], [-0.01, 4.04, 38.74], [1.0, 6.06, 36.96], [-0.01, 4.04, 35.51], [1.0, 6.06, 33.7], [-0.0, 4.05, 33.37], [1.0, 6.06, 31.5], [-0.0, 4.05, 31.17], [0.99, 6.06, 29.35], [0.0, 4.05, 27.93], [1.03, 6.07, 26.1], [-0.05, 4.09, 25.84], [-2.03, 5.05, 39.11], [-3.03, 3.04, 38.74], [-2.02, 5.05, 36.96], [-3.03, 3.04, 35.51], [-2.02, 5.06, 33.7], [-3.03, 3.04, 33.37], [-2.02, 5.06, 31.5], [-3.02, 3.04, 31.17], [-2.02, 5.07, 29.35], [-3.04, 3.04, 27.94], [-2.03, 5.03, 26.09], [-2.98, 3.01, 25.84]], "largest_force_eV_per_A": 0.059}, "run_times": ["structure search with the learned potential PET-MAD and D3 (108 atoms): 149 s on 16 vCPUs (Intel Xeon).", "r²SCAN+rVV10 potentials and edges of a bulk crystal in our DFT code (24 atoms): 7 s on 16 vCPUs (AMD EPYC).", "HSE06 band edges of a bulk crystal in our DFT code (24 atoms): 18 s on 60 vCPUs (AMD EPYC).", "r²SCAN+rVV10 relaxation of a slab in our DFT code, 3 runs (48 to 108 atoms): 53 to 259 s each on 16 vCPUs (Intel Xeon).", "r²SCAN+rVV10 single point of a slab in our DFT code, 3 runs (48 to 108 atoms): 88 to 398 s each on 16 vCPUs (Intel Xeon)."]}